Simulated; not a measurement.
{"material": "Pnma Ni₂Ge(001) on P-4m2 InGaSb₂(112) [zincblende (110)]", "family": "metals on semiconductors and insulators", "design": {"substrate": "InGaSb2", "film": "Ni2Ge", "fit": 1}, "method": "One abrupt interface between two stoichiometric slabs in vacuum, at 0 K, with the film strained to the substrate. Indices are on the axes of each space group's standard setting. Each crystal was relaxed beforehand in r²SCAN+rVV10 in VASP. The learned potential PET-MAD ranked its faces and endings, and with D3 chose the arrangement, and but for magnetic metals and some other magnets set the film's thinning and inner displacements and each slab's far face, which DFT holds as they are. r²SCAN+rVV10 in our DFT code (PAW, 480 eV, dipole correction) relaxed up to 6 Å on each side of the interface, and the same atoms of each slab alone, for up to three pairs of endings. The values are those of the pair with the highest work of separation less the cost of its two cuts, which is the potential's less what the bare slabs gain in DFT. Band edges are those of the unstrained bulk crystals in HSE06, plus any spin–orbit shift from r²SCAN in VASP, lined up by the atoms' potentials in each slab's middle, and followed to the interface along any field there.", "check_against_measurements": {"summary": "The barriers were compared with published measurements on 249 pairs, whatever face was measured and with a pair's two barriers related by its measured gap, and were 0.45 eV off for electrons and 0.53 for holes (root mean square), with the largest misses on wide gaps. Their differences between two substrates under one metal beat predicting none, though for electrons only narrowly without the gaps of over 5 eV, but those between two metals on one substrate didn't: they were 0.44 eV off against 0.38, though 70% of those measured at 0.2 eV or more had the right sign. The works were compared with those of 62 pairs, mostly from liquid drops on ceramics or glass and then raised by 28% (the median by which the solid metals' calculated surface energies exceed their liquids' measured surface tensions), and were 0.76 J/m² too high on average, most of all on nitrides, SiC and diamond, and their differences were worse than predicting none (1.04 against 0.54 J/m²). The dipole is unchecked. Where two metals' barriers were calculated to differ by 0.65 eV or more, the measured difference was typically a third of that, so a ranking of metals is the calculation's, and may not hold in real contacts. The 25 electron barriers that were calculated at 0.6 eV or less, with 1.5 eV or more for holes, were 0.5 eV too low on average. About a fifth of the library was added after this comparison: most of its magnets, ordered alloys and semimetals, every crystal of over 24 atoms, and those with Pr, Nd or a noble gas. Eleven electron barriers with those metals, seven of them Cr's, were then 0.77 eV off, or 0.43 without Cr on BN, which was 2.2 eV too low. Three more were stopped unfinished.", "properties": {"electron barrier": {"bar": "missed, with an error in a change of substrate of 0.63 eV, against a bar of 0.40 and 1.31 for predicting no change", "least_change_taken_as_resolved": "0.65 eV"}, "hole barrier": {"bar": "missed, with an error in a change of substrate of 0.80 eV, against a bar of 0.40 and 1.71 for predicting no change", "least_change_taken_as_resolved": "0.8 eV"}}, "failed": {"a barrier's change between two metals on one substrate": "an error of 0.44 eV, against a bar of 0.40 and 0.38 for predicting no change", "work of separation": "an error in a change of 1.04 J/m², against a bar of 0.45 and 0.54 for predicting no change"}}, "known_limit": "Against measurements of liquid metals on crystals with a gap, this method's works of separation did worse than predicting no change. They are those of ideal, clean faces, and can be many times the measured ones, above all on diamond, SiC and nitrides.", "warnings": ["InGaSb₂ is a small ordered cell, which stands for a crystal whose mixed atoms are usually disordered. Its gap and band edges may differ from a random one's by a few tenths of an eV.", "Nothing tests how far the two crystals would react in time, or whether this interface could be grown. Other faces, endings or oxygen contents can give very different values."], "caution": "Some of these results are doubtful; see the notes after them.", "substrate": {"formula": "InGaSb2", "space_group": "P-4m2", "lattice_lengths_A": [4.445, 4.445, 6.388], "face": "(112)", "cells_in_the_ending": 1, "outer_planes_before_relaxing": "InGaSb₂, InGaSb₂ at 2.3 Å", "on_the_relaxed_bare_face": "each element's outermost atom lies at a depth of 0.0 Å for Sb, 0.8 Å for In and 0.9 Å for Ga", "hse06_gap_eV": 0.11, "r2scan_rvv10_gap_without_spin_orbit_coupling_eV": 0.06, "spin_orbit_coupling_included": true, "bare_ionisation_energy_eV": 4.49, "bare_electron_affinity_eV": 4.38}, "film": {"formula": "Ni2Ge", "space_group": "Pnma", "lattice_lengths_A": [5.055, 3.787, 7.165], "face": "(001)", "cells_in_the_ending": 1, "outer_planes_before_relaxing": "Ni, Ni at 0.6 Å, Ge at 1.3 Å, Ni at 1.7 Å", "on_the_relaxed_bare_face": "each element's outermost atom lies at a depth of 0.0 Å for Ni and 0.6 Å for Ge", "note": "The lattice lengths are the unstrained crystal's, and the bare levels the strained film's.", "bare_work_function_eV": 4.71}, "fit": "3 cells of Ni₂Ge(001) on 1 of InGaSb₂(112), with [1-10] along [1-10], in 56.3 Å² and 112 atoms; the film is strained by +1.8% and −3.7% in the plane and +1.5% along its normal", "values": {"electron_barrier_eV": -0.15, "hole_barrier_eV": 0.27, "work_of_separation_J_per_m2": 2.27, "shortest_distance_across_A": 2.36, "interface_dipole_eV": 0.49}, "standard_errors": {"electron_barrier_eV": 0.2, "hole_barrier_eV": 0.2, "interface_dipole_eV": 0.2}, "definitions": {"electron_barrier_eV": "The substrate's conduction edge less the Fermi level.", "hole_barrier_eV": "The Fermi level less the substrate's valence edge.", "work_of_separation_J_per_m2": "The energy to part the interface into two relaxed slabs, with the film still strained.", "shortest_distance_across_A": "The shortest distance between an atom of the substrate and one of the film.", "interface_dipole_eV": "How far joining raises the film's levels against the substrate's, from where a common vacuum level puts them.", "standard_errors": "Rough allowances for tied endings, a field in a slab, charge in r²SCAN's bands or a semimetal's gap on the k-mesh. They aren't statistical, and leave out the method's own error."}, "search": ["the learned potential PET-MAD, with D3's dispersion, relaxed 96 placings of 3 pairs of endings, and has a work of separation of 2.37 J/m² for this one", "InGaSb₂ ends, before relaxing and in one cell of its face, in InGaSb₂, InGaSb₂ at 2.3 Å", "Ni₂Ge ends, before relaxing and in one cell of its face, in Ni, Ni at 0.6 Å, Ge at 1.3 Å, Ni at 1.7 Å", "InGaSb₂'s indices are on its ordered cell's axes, and its (112) is the (110) face of its parent zincblende"], "other_endings": ["in the same DFT with Ni₂Ge ending in Ni, Ge at 0.4 Å, Ni at 1.1 Å, Ni at 1.7 Å, which ranks 0.44 J/m² behind: electron barrier −0.16 eV, hole barrier 0.27 eV, dipole +0.37 eV and work of separation 1.71 J/m², with a bare work function of 4.59 eV for Ni₂Ge and Ni–Ga nearest across (its joined cell's furthest atom, of Ga, moved 0.84 Å; less sure, for charge in r²SCAN's own bands and a negative barrier)", "in the same DFT with Ni₂Ge ending in Ge, Ni at 0.4 Å, Ni at 1.2 Å, Ge at 1.6 Å, which ranks 1.00 J/m² behind: electron barrier −0.15 eV, hole barrier 0.27 eV, dipole +0.70 eV and work of separation 1.25 J/m², with a bare work function of 4.92 eV for Ni₂Ge and Ge–Ga nearest across (its joined cell's furthest atom, of In, moved 0.80 Å; less sure, for charge in r²SCAN's own bands and a negative barrier)"], "bonding": "shortest distance across 2.36 Å (Ni–Ga, the film's atom first); contacts within 1.17 times their covalent radii and 0.7 Å of both atoms' shortest: Ni–Ga 8.9 per nm² at 2.36–2.58 Å, Ni–Sb 16.0 per nm² at 2.55–2.81 Å, Ni–In 8.9 per nm² at 2.66–2.70 Å, Ge–Sb 1.8 per nm² at 2.88 Å, Ge–In 1.8 per nm² at 2.96 Å", "structure": {"cell_A": [[6.286, 0.0, 0.0], [0.0, 8.962, 0.0], [0.0, 0.0, 50.4]], "symbols": "Sb In Ga Sb Sb In Ga Sb Sb In Ga Sb Sb In Ga Sb Sb In Ga Sb Sb In Ga Sb Sb In Ga Sb Sb In Ga Sb Sb In Ga Sb Sb In Ga Sb Ge Ni Ni Ge Ni Ni Ge Ni Ni Ge Ni Ni Ge Ni Ni Ge Ni Ni Ge Ni Ni Ge Ni Ni Ge Ni Ni Ge Ni Ni Ge Ni Ni Ge Ni Ni Ge Ni Ni Ge Ni Ni Ge Ni Ni Ge Ni Ni Ge Ni Ni Ge Ni Ni Ge Ni Ni Ge Ni Ni Ge Ni Ni Ge Ni Ni Ge Ni Ni Ge Ni Ni", "substrate_atoms": 40, "positions_from_the_learned_potential_A": [[1.5, 8.56, 7.42], [2.68, 1.99, 8.26], [2.7, 6.4, 8.32], [1.28, 4.32, 7.57], [4.77, 6.37, 9.94], [0.08, 8.69, 9.89], [0.04, 4.2, 9.94], [4.76, 2.04, 10.1], [1.57, 4.15, 12.15], [3.14, 6.47, 12.23], [3.14, 1.99, 12.23], [1.57, 8.79, 12.31], [4.71, 1.94, 14.39], [0.0, 4.26, 14.47], [0.0, 8.74, 14.47], [4.71, 6.58, 14.55], [1.57, 8.7, 16.63], [3.14, 2.06, 16.71], [3.14, 6.54, 16.71], [1.57, 4.38, 16.79], [4.71, 6.5, 18.87], [0.0, 8.82, 18.95], [0.0, 4.34, 18.95], [4.71, 2.17, 19.03], [1.57, 4.29, 21.11], [3.14, 6.61, 21.19], [3.14, 2.13, 21.19], [1.57, 8.93, 21.27], [4.69, 2.06, 23.37], [6.28, 4.36, 23.45], [6.28, 8.9, 23.41], [4.78, 6.72, 23.45], [1.51, 8.79, 25.59], [3.08, 2.19, 25.66], [3.07, 6.64, 25.41], [1.55, 4.52, 25.81], [4.19, 6.69, 27.87], [0.37, 8.4, 28.11], [1.84, 5.12, 28.42], [4.35, 2.27, 28.24], [1.84, 5.01, 42.98], [3.9, 6.48, 42.56], [1.53, 7.02, 41.76], [3.48, 8.42, 41.44], [1.37, 4.66, 40.58], [3.45, 6.15, 40.08], [1.3, 6.86, 39.39], [3.58, 8.48, 39.04], [1.78, 4.96, 38.08], [4.08, 6.6, 37.73], [1.93, 7.3, 37.06], [4.03, 8.8, 36.43], [1.99, 5.11, 35.76], [3.88, 6.46, 35.38], [1.49, 6.99, 34.47], [3.42, 8.37, 34.11], [1.39, 4.64, 33.4], [3.49, 6.14, 32.87], [1.4, 6.89, 32.11], [3.48, 8.63, 31.79], [1.86, 5.03, 30.86], [4.37, 6.81, 30.75], [2.29, 7.23, 29.68], [4.31, 8.84, 29.36], [3.93, 2.02, 42.98], [5.99, 3.49, 42.56], [3.62, 4.04, 41.76], [5.58, 5.43, 41.44], [3.46, 1.67, 40.58], [5.54, 3.16, 40.08], [3.4, 3.87, 39.39], [5.67, 5.49, 39.04], [3.88, 1.98, 38.08], [6.18, 3.62, 37.73], [4.03, 4.32, 37.06], [6.12, 5.81, 36.43], [4.09, 2.12, 35.76], [5.98, 3.47, 35.38], [3.61, 4.01, 34.46], [5.53, 5.38, 34.12], [3.45, 1.7, 33.36], [5.56, 3.15, 32.86], [3.43, 3.88, 32.07], [5.8, 5.4, 31.81], [3.98, 2.05, 30.8], [6.27, 3.77, 30.16], [4.08, 4.58, 29.67], [6.19, 6.09, 29.38], [6.03, 8.0, 42.98], [1.8, 0.5, 42.56], [5.72, 1.05, 41.76], [1.39, 2.44, 41.44], [5.56, 7.65, 40.58], [1.35, 0.17, 40.08], [5.49, 0.88, 39.39], [1.48, 2.5, 39.04], [5.97, 7.95, 38.08], [1.99, 0.63, 37.73], [6.12, 1.33, 37.06], [1.93, 2.82, 36.43], [6.18, 8.1, 35.76], [1.79, 0.48, 35.38], [5.65, 0.99, 34.46], [1.29, 2.37, 34.09], [5.56, 7.65, 33.3], [1.33, 0.2, 32.91], [5.53, 0.92, 32.06], [1.47, 2.48, 31.73], [0.13, 8.19, 30.77], [2.13, 0.67, 30.12], [6.25, 1.52, 29.75], [2.14, 2.96, 29.39]], "relaxed_positions_A": [[1.5, 8.56, 7.42], [2.68, 1.99, 8.26], [2.7, 6.4, 8.32], [1.28, 4.32, 7.57], [4.77, 6.37, 9.94], [0.08, 8.69, 9.89], [0.04, 4.2, 9.94], [4.76, 2.04, 10.1], [1.57, 4.15, 12.15], [3.14, 6.47, 12.23], [3.14, 1.99, 12.23], [1.57, 8.79, 12.31], [4.71, 1.94, 14.39], [0.0, 4.26, 14.47], [0.0, 8.74, 14.47], [4.71, 6.58, 14.55], [1.57, 8.7, 16.63], [3.14, 2.06, 16.71], [3.14, 6.54, 16.71], [1.57, 4.38, 16.79], [4.71, 6.5, 18.87], [0.0, 8.82, 18.95], [0.0, 4.34, 18.95], [4.71, 2.17, 19.03], [1.57, 4.29, 21.11], [3.14, 6.61, 21.19], [3.14, 2.13, 21.19], [1.57, 8.93, 21.27], [4.67, 2.05, 23.38], [6.27, 4.33, 23.44], [6.28, 8.91, 23.41], [4.79, 6.71, 23.43], [1.48, 8.78, 25.61], [3.07, 2.16, 25.69], [3.05, 6.64, 25.39], [1.54, 4.51, 25.8], [4.18, 6.71, 27.84], [0.36, 8.39, 28.17], [1.85, 5.12, 28.44], [4.37, 2.24, 28.25], [1.9, 5.06, 43.0], [3.96, 6.52, 42.58], [1.59, 7.07, 41.77], [3.54, 8.46, 41.46], [1.43, 4.71, 40.6], [3.51, 6.19, 40.09], [1.36, 6.91, 39.41], [3.64, 8.52, 39.05], [1.84, 5.01, 38.1], [4.15, 6.65, 37.74], [1.99, 7.35, 37.07], [4.09, 8.84, 36.44], [2.05, 5.16, 35.77], [3.94, 6.5, 35.4], [1.53, 7.02, 34.48], [3.44, 8.39, 34.12], [1.42, 4.65, 33.44], [3.5, 6.14, 32.87], [1.4, 6.89, 32.13], [3.57, 8.61, 31.79], [1.87, 5.03, 30.86], [4.31, 6.75, 30.71], [2.22, 7.25, 29.7], [4.27, 8.84, 29.34], [4.0, 2.07, 43.0], [6.05, 3.53, 42.58], [3.68, 4.08, 41.77], [5.64, 5.48, 41.46], [3.52, 1.72, 40.6], [5.61, 3.2, 40.09], [3.46, 3.92, 39.41], [5.73, 5.54, 39.05], [3.94, 2.02, 38.1], [6.24, 3.66, 37.74], [4.09, 4.36, 37.07], [6.19, 5.86, 36.44], [4.15, 2.17, 35.77], [6.04, 3.51, 35.4], [3.65, 4.04, 34.48], [5.55, 5.4, 34.12], [3.48, 1.71, 33.42], [5.57, 3.17, 32.83], [3.43, 3.88, 32.1], [5.82, 5.45, 31.81], [3.99, 2.07, 30.82], [6.27, 3.76, 30.2], [4.07, 4.55, 29.63], [6.18, 6.05, 29.37], [6.09, 8.04, 43.0], [1.86, 0.55, 42.58], [5.78, 1.09, 41.77], [1.45, 2.49, 41.46], [5.62, 7.7, 40.6], [1.42, 0.22, 40.09], [5.55, 0.93, 39.41], [1.54, 2.55, 39.05], [6.03, 8.0, 38.1], [2.05, 0.67, 37.74], [6.19, 1.38, 37.07], [1.99, 2.87, 36.44], [6.24, 8.14, 35.77], [1.85, 0.53, 35.4], [5.71, 1.03, 34.47], [1.32, 2.39, 34.09], [5.58, 7.67, 33.4], [1.37, 0.21, 32.86], [5.55, 0.94, 32.1], [1.47, 2.5, 31.74], [0.02, 8.13, 30.83], [2.13, 0.66, 30.2], [6.26, 1.49, 29.8], [2.13, 2.93, 29.39]], "largest_force_eV_per_A": 0.032}, "notes_on_the_results": {"warnings": ["r²SCAN inverts InGaSb₂'s bands, at least with spin–orbit coupling, so its shifts are those of its p and s levels at Γ, which were told apart once beforehand. Its edges are less sure for that.", "The Fermi level has reached r²SCAN's own conduction band, whose carriers hold it back, so the barriers are less sure. The edges are read just behind the relaxed atoms.", "A negative barrier's size isn't reliable, since the edges were corrected after the charge had settled, and the k-mesh misses the band's extremum. It means that there is little or no barrier, and that the other is about the gap.", "The joined cell has rearranged, moving an atom of Ga in InGaSb₂ by 2.0 Å, and another search could end elsewhere.", "The crystals have begun to react or mix, and the values include that. These atoms have lost at least half of their shortest bonds to their own crystal, and are bonded to the other: 1 Sb of InGaSb₂ (from In to Ni)."]}, "run_times": ["structure search with the learned potential PET-MAD and D3 (112 atoms): 470 s on 16 vCPUs (AMD EPYC).", "r²SCAN+rVV10 potentials and edges of a bulk crystal in our DFT code (4 atoms): 4 s on 16 vCPUs (AMD EPYC).", "HSE06 band edges of a bulk crystal in our DFT code (4 atoms): 6 s on 16 vCPUs (AMD EPYC).", "r²SCAN+rVV10 relaxation of a slab in our DFT code, 7 runs (40 to 112 atoms): 43 to 515 s each on 16 vCPUs (AMD EPYC, Intel Xeon).", "r²SCAN+rVV10 single point of a slab in our DFT code, 7 runs (40 to 112 atoms): 78 to 549 s each on 16 vCPUs (AMD EPYC, Intel Xeon)."]}